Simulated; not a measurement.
{"subject": "Diffusion of the Ti vacancy along the coincidence interface of C54 TiSi2(001) with N-terminated wurtzite AlN(000-1)", "series": ["Vacancies, alone or with a guest, diffusing along the coincidence interface of C54 TiSi2(001) with N-terminated wurtzite AlN(000-1), in which the moving element changes", "Diffusion of the Ti vacancy along interfaces of TiSi2 (C54), in which the liner or cap changes"], "method": "Plane-wave PAW r²SCAN, at a cutoff of 510 eV, with no spin–orbit coupling, zero-point energy, tunnelling or entropy. The periodic cell has 153 sites and one defect, 9.5 Å from its images. Its size is fixed, as are the atoms at its second interface, 15.0 Å away through the TiSi2 and 10.1 Å on the other side. The perfect crystal's cell has 96 sites, and meshes that are about as dense. A learned potential proposed the defect's forms and the hops between them, some of several atoms at once, from 4.5 Å into the TiSi2, where heights are negative, to 1.0 Å beyond the interface. An optimiser of ours then relaxed on r²SCAN's forces the forms that might be lowest, and the forms and saddles of the lowest routes, aiming at 0.03 eV/Å, on 6 k-points and with a Gaussian smearing of 0.25 eV. Those runs had no spin. Hops in which atoms pass from site to site in a ring round the cell, or that take an antisite about half its width from the rest of the defect, were left out. Each relaxed hop was traced from end to end, in steps that move no atom by more than about 1 Å, so a short one may have no points but its ends and its top. No frequencies were calculated. Each energy is a single point on 28 k-points, with a search for lower electronic states, extrapolated from a smearing of 0.15 eV. There the program solves a few k-points and interpolates to the rest, and the search's trials take a coarser mesh. The other methods are such single points on r²SCAN's deciding structures, on 28 k-points, scaled to their own volume of TiSi2: PBEsol (480 eV, lengths × 0.996) and RPBE (480 eV, lengths × 1.0114). Lengths, charges and moments are r²SCAN's. A route is a chain of hops that carries the defect on without end, at least partly along the named direction, and its migration barrier is its highest point over that defect's lowest form. Either element could hop into the vacancy, making antisites near it (up to three in the search's starts), so the defect is any such group that lacks one Ti atom, and it travels whole. Routes that need a second vacancy are left out. The clean interface has the crystal's composition, and a strongly bound defect may mean that a real one doesn't. Each migration barrier counts from the lowest state in its own cell, so where the interface binds the mover it can have a higher one than the crystal and still carry more.", "known_errors": "In random cases without a gap, a second search, twice as hard and on another potential, changed the easiest direction's value by 0.03 eV on average (2% of the mean value), and by over 0.1 eV in 4 of 32, and the other direction's by 0.02 eV on average (1% of the mean value), and by over 0.1 eV in 3 of 32. In tests, mostly of metals' grain boundaries, a new search in a cell of about twice the area changed the easiest direction's value by 0.15 eV on average (8% of the mean value), and by over 0.1 eV in 7 of 12, and the other direction's by 0.13 eV on average (6% of the mean value), and by over 0.1 eV in 3 of 11. One ordered boundary or interface at 0 K isn't a real one, which is more disordered and has many routes. ", "lab_check": "This sort missed its lab check, of activation energies along wires' interfaces. Differences between liners or caps were off by 0.39 eV, or 128% of their measured size. Real liners and caps are often amorphous, and ours are crystals.", "clean_interface": {"method": "r²SCAN", "surface_cells_of_wire_and_partner": [4, 9], "angle_between_their_shortest_lattice_vectors_deg": 0.1, "wire_strain_percent": 0, "partner_principal_strains_percent": [2.5, 1.9], "wire_thickness_A": 15.0, "partner_thickness_A": 10.2, "wire_atoms_in_a_full_layer": 12, "wire_atoms_added_at_the_interface": -3, "wires_outer_layers": [{"atoms": 9, "spacing_from_the_partners_first_layer_A": 1.87}], "pairs_across_the_interface": {"Si-Al": {"shortest_A": 2.66, "within_2.78_A": {"pairs_per_nm2": 6.4, "mean_A": 2.73}}, "Si-N": {"shortest_A": 1.81, "within_2.18_A": {"pairs_per_nm2": 7.6, "mean_A": 1.86}}, "Ti-Al": {"shortest_A": 2.98, "within_3.37_A": {"pairs_per_nm2": 11.4, "mean_A": 3.1}}, "Ti-N": {"shortest_A": 2.06, "within_2.77_A": {"pairs_per_nm2": 3.8, "mean_A": 2.1}}}, "work_of_parting_one_layer_within_the_wire_J_m2": 2.98, "found_by": "learned potentials' searches over translations and the number of the wire's formula units, with the lowest forms relaxed in r²SCAN. The orientation and termination were chosen, and the interface was kept sharp.", "antisites": "Unlike atoms of the wire have changed places beside the clean interface, so some may lie on the other element's sites. Sites here are named by their atoms in the clean cell. So a guest or vacancy in such an atom's place is really on the other sublattice, and its binding includes that antisite's removal, while the other element in its place restores the crystal's order."}, "in_the_perfect_crystal": [{"defect": "the Ti vacancy", "searched": {"PET-MAD": {"starts": 228, "forms": 192, "paths": 189}, "r²SCAN": {"forms": 6, "paths": 1, "further_tops_looked_at": 2}}, "forms": [{"form": "A", "emptiest_Ti_site_before_it_was_emptied": {"neighbours_A": {"Si": [2.55, 2.55, 2.55, 2.55, 2.74, 2.74, 2.74, 2.74, 2.78, 2.78], "Ti": [3.19, 3.19, 3.19, 3.19]}, "next_atom_beyond_those_A": 4.18, "Voronoi_volume_A3": 14.0}, "nearest_atom_to_that_site_now_A": 2.42, "over_the_lowest_form_eV": {"r²SCAN": 0.0}}, {"form": "B", "antisites": ["Si on Ti, 2.5 Å from the empty site"], "element_of_the_empty_site": "Si", "emptiest_Si_site_before_it_was_emptied": {"neighbours_A": {"Si": [2.52, 2.52, 2.67, 2.79, 2.79, 3.19, 3.19, 3.19, 3.19], "Ti": [2.55, 2.55, 2.74, 2.74, 2.78]}, "next_atom_beyond_those_A": 4.18, "Voronoi_volume_A3": 13.9}, "nearest_atom_to_that_site_now_A": 2.52, "over_the_lowest_form_eV": {"r²SCAN": 1.98}}, {"form": "C", "antisites": ["Si on Ti, 2.7 Å from the empty site"], "element_of_the_empty_site": "Si", "emptiest_Si_site_before_it_was_emptied": {"neighbours_A": {"Si": [2.52, 2.52, 2.67, 2.79, 2.79, 3.19, 3.19, 3.19, 3.19], "Ti": [2.55, 2.55, 2.74, 2.74, 2.78]}, "next_atom_beyond_those_A": 4.18, "Voronoi_volume_A3": 13.9}, "nearest_atom_to_that_site_now_A": 2.48, "over_the_lowest_form_eV": {"r²SCAN": 2.3}}, {"form": "D", "antisites": ["Si on Ti, 2.8 Å from the empty site"], "element_of_the_empty_site": "Si", "emptiest_Si_site_before_it_was_emptied": {"neighbours_A": {"Si": [2.52, 2.52, 2.67, 2.79, 2.79, 3.19, 3.19, 3.19, 3.19], "Ti": [2.55, 2.55, 2.74, 2.74, 2.78]}, "next_atom_beyond_those_A": 4.18, "Voronoi_volume_A3": 13.9}, "nearest_atom_to_that_site_now_A": 2.48, "over_the_lowest_form_eV": {"r²SCAN": 2.45}}, {"form": "E", "antisites": ["Si on Ti, 2.5 Å from the empty site"], "atoms_between_sites": ["Si"], "element_of_the_empty_site": "Si", "emptiest_Si_site_before_it_was_emptied": {"neighbours_A": {"Si": [2.52, 2.52, 2.67, 2.79, 2.79, 3.19, 3.19, 3.19, 3.19], "Ti": [2.55, 2.55, 2.74, 2.74, 2.78]}, "next_atom_beyond_those_A": 4.18, "Voronoi_volume_A3": 13.9}, "nearest_atom_to_that_site_now_A": 1.44, "host_atoms_well_off_their_sites": 1, "over_the_lowest_form_eV": {"r²SCAN": 2.48}}, {"form": "F", "antisites": ["Si on Ti, 4.2 Å from the empty site"], "element_of_the_empty_site": "Si", "emptiest_Si_site_before_it_was_emptied": {"neighbours_A": {"Si": [2.52, 2.52, 2.67, 2.79, 2.79, 3.19, 3.19, 3.19, 3.19], "Ti": [2.55, 2.55, 2.74, 2.74, 2.78]}, "next_atom_beyond_those_A": 4.18, "Voronoi_volume_A3": 13.9}, "nearest_atom_to_that_site_now_A": 2.41, "over_the_lowest_form_eV": {"r²SCAN": 2.76}}], "main_hops": [{"hop": 1, "between_forms": ["A", "A"], "atoms_that_move_A": [["Ti", 3.28]], "Ti_at_the_top": {"neighbours_A": {"Si": [2.4, 2.4, 2.46, 2.46]}, "next_atom_beyond_those_A": 3.06, "Voronoi_volume_A3": 18.0, "Bader_charge_e": 1.21}, "top_over_its_two_ends_eV": {"r²SCAN": [3.84, 3.84]}, "top_over_the_lowest_form_eV": {"r²SCAN": 3.84}}], "lowest_route_in_any_direction": {"hops_in_a_repeat": 2, "repeat_A": 5.92, "highest_hop": 1, "migration_barrier_eV": {"r²SCAN": 3.84, "PBEsol": 3.84, "RPBE": 3.57}}}], "at_the_interface": [{"defect": "the Ti vacancy", "searched": {"PET-MAD": {"starts": 792, "forms": 268, "paths": 285}, "r²SCAN": {"forms": 13, "paths": 3, "further_tops_looked_at": 5}}, "forms": [{"form": "A", "antisites": ["Si on Ti, 3.8 Å from the empty site"], "atoms_between_sites": ["Si"], "element_of_the_empty_site": "Si", "emptiest_Si_site_before_it_was_emptied": {"height_A": -3.23, "neighbours_A": {"Ti": [2.42, 2.43, 2.76, 2.78, 2.84], "Si": [2.47, 2.62, 2.83, 2.84, 2.92]}, "next_atom_beyond_those_A": 3.08, "Voronoi_volume_A3": 14.2}, "nearest_atom_to_that_site_now_A": 1.54, "host_atoms_well_off_their_sites": 1, "over_the_lowest_form_eV": {"r²SCAN": 0.0}}, {"form": "B", "antisites": ["Si on Ti, 2.7 Å from the empty site", "Si on Ti, 3.0 Å from the empty site", "Ti on Si, 4.7 Å from the empty site"], "atoms_between_sites": ["Si", "Si"], "element_of_the_empty_site": "Si", "emptiest_Si_site_before_it_was_emptied": {"height_A": -0.88, "neighbours_A": {"N": [1.85]}, "next_atom_beyond_those_A": 2.47, "Voronoi_volume_A3": 15.9}, "nearest_atom_to_that_site_now_A": 2.07, "host_atoms_well_off_their_sites": 1, "over_the_lowest_form_eV": {"r²SCAN": 0.03}}, {"form": "C", "antisites": ["Si on Ti, 4.2 Å from the empty site"], "atoms_between_sites": ["Si"], "element_of_the_empty_site": "Si", "emptiest_Si_site_before_it_was_emptied": {"height_A": -3.23, "neighbours_A": {"Ti": [2.42, 2.43, 2.76, 2.78, 2.86], "Si": [2.46, 2.63, 2.83, 2.83, 2.89]}, "next_atom_beyond_those_A": 3.07, "Voronoi_volume_A3": 14.2}, "nearest_atom_to_that_site_now_A": 1.44, "host_atoms_well_off_their_sites": 1, "over_the_lowest_form_eV": {"r²SCAN": 0.1}}, {"form": "D", "antisites": ["Si on Ti, 3.8 Å from the empty site"], "atoms_between_sites": ["Si"], "element_of_the_empty_site": "Si", "emptiest_Si_site_before_it_was_emptied": {"height_A": -3.23, "neighbours_A": {"Ti": [2.42, 2.43, 2.76, 2.78, 2.86], "Si": [2.46, 2.63, 2.83, 2.83, 2.89]}, "next_atom_beyond_those_A": 3.07, "Voronoi_volume_A3": 14.2}, "nearest_atom_to_that_site_now_A": 1.55, "host_atoms_well_off_their_sites": 1, "over_the_lowest_form_eV": {"r²SCAN": 0.12}}, {"form": "E", "antisites": ["Si on Ti, 2.6 Å from the empty site"], "element_of_the_empty_site": "Si", "emptiest_Si_site_before_it_was_emptied": {"height_A": -0.79, "neighbours_A": {"N": [1.82]}, "next_atom_beyond_those_A": 2.43, "Voronoi_volume_A3": 15.7}, "nearest_atom_to_that_site_now_A": 2.01, "over_the_lowest_form_eV": {"r²SCAN": 0.28}}, {"form": "F", "antisites": ["Si on Ti, 4.1 Å from the empty site", "Si on Ti, 4.9 Å from the empty site"], "atoms_between_sites": ["Si", "Si", "Ti"], "element_of_the_empty_site": "Si", "emptiest_Si_site_before_it_was_emptied": {"height_A": -2.83, "neighbours_A": {"Si": [2.53, 2.67, 2.71, 2.75, 2.84, 2.86, 3.3, 3.31, 3.37], "Ti": [2.68, 2.76, 2.84, 2.93]}, "next_atom_beyond_those_A": 3.97, "Voronoi_volume_A3": 16.3}, "nearest_atom_to_that_site_now_A": 1.51, "host_atoms_well_off_their_sites": 3, "over_the_lowest_form_eV": {"r²SCAN": 0.43}}, {"form": "G", "antisites": ["Si on Ti, 2.8 Å from the empty site", "Si on Ti, 3.8 Å from the empty site", "Ti on Si, 4.7 Å from the empty site"], "atoms_between_sites": ["Si"], "element_of_the_empty_site": "Si", "emptiest_Si_site_before_it_was_emptied": {"height_A": -3.23, "neighbours_A": {"Ti": [2.42, 2.43, 2.76, 2.78, 2.84], "Si": [2.47, 2.62, 2.83, 2.84, 2.92]}, "next_atom_beyond_those_A": 3.08, "Voronoi_volume_A3": 14.2}, "nearest_atom_to_that_site_now_A": 1.66, "host_atoms_well_off_their_sites": 1, "over_the_lowest_form_eV": {"r²SCAN": 0.47}}, {"form": "H", "antisites": ["Si on Ti, 4.1 Å from the empty site", "Si on Ti, 4.9 Å from the empty site"], "atoms_between_sites": ["Si", "Si", "Ti"], "element_of_the_empty_site": "Si", "emptiest_Si_site_before_it_was_emptied": {"height_A": -2.91, "neighbours_A": {"Si": [2.55, 2.6, 2.69, 2.71, 2.83, 2.99], "Ti": [2.7, 2.71, 2.77, 2.98]}, "next_atom_beyond_those_A": 3.28, "Voronoi_volume_A3": 16.1}, "nearest_atom_to_that_site_now_A": 1.56, "host_atoms_well_off_their_sites": 3, "over_the_lowest_form_eV": {"r²SCAN": 0.57}}, {"form": "I", "emptiest_Ti_site_before_it_was_emptied": {"height_A": -1.02, "neighbours_A": {"N": [2.11], "Si": [2.42, 2.54, 2.58, 2.69, 2.72]}, "next_atom_beyond_those_A": 2.86, "Voronoi_volume_A3": 14.4}, "nearest_atom_to_that_site_now_A": 2.13, "over_the_lowest_form_eV": {"r²SCAN": 0.72}}, {"form": "J", "emptiest_Ti_site_before_it_was_emptied": {"height_A": -1.02, "neighbours_A": {"N": [2.11], "Si": [2.42, 2.54, 2.58, 2.69, 2.72]}, "next_atom_beyond_those_A": 2.86, "Voronoi_volume_A3": 14.4}, "nearest_atom_to_that_site_now_A": 2.15, "over_the_lowest_form_eV": {"r²SCAN": 0.8}}, {"form": "K", "emptiest_Ti_site_before_it_was_emptied": {"height_A": -1.02, "neighbours_A": {"N": [2.12], "Si": [2.42, 2.57, 2.59, 2.72, 2.74]}, "next_atom_beyond_those_A": 2.87, "Voronoi_volume_A3": 14.7}, "nearest_atom_to_that_site_now_A": 2.2, "over_the_lowest_form_eV": {"r²SCAN": 0.82}}, {"form": "L", "emptiest_Ti_site_before_it_was_emptied": {"height_A": -1.0, "neighbours_A": {"N": [2.06]}, "next_atom_beyond_those_A": 2.53, "Voronoi_volume_A3": 14.4}, "nearest_atom_to_that_site_now_A": 2.1, "over_the_lowest_form_eV": {"r²SCAN": 1.3}}], "main_hops": [{"hop": 1, "between_forms": ["K", "L"], "atoms_that_move_A": [["Ti", 3.08]], "Ti_at_the_top": {"height_A": -0.97, "neighbours_A": {"N": [2.21], "Si": [2.41, 2.49]}, "next_atom_beyond_those_A": 2.77, "Voronoi_volume_A3": 16.3, "Bader_charge_e": 1.32, "moment_muB": 0.18}, "top_over_its_two_ends_eV": {"r²SCAN": [0.7, 0.22]}, "top_over_the_lowest_form_eV": {"r²SCAN": 1.52}}, {"hop": 2, "between_forms": ["J", "L"], "atoms_that_move_A": [["Ti", 3.09]], "Ti_at_the_top": {"height_A": -0.96, "neighbours_A": {"N": [2.23, 2.6], "Si": [2.41, 2.45], "Al": [2.69], "Ti": [2.86]}, "next_atom_beyond_those_A": 2.92, "Voronoi_volume_A3": 16.2, "Bader_charge_e": 1.33, "moment_muB": 0.25}, "top_over_its_two_ends_eV": {"r²SCAN": [0.78, 0.28]}, "top_over_the_lowest_form_eV": {"r²SCAN": 1.58}}, {"hop": 3, "between_forms": ["K", "J"], "atoms_that_move_A": [["Ti", 3.51]], "Ti_at_the_top": {"height_A": -0.8, "neighbours_A": {"N": [2.2, 2.39], "Si": [2.51, 2.52, 2.57, 2.64], "Al": [2.65]}, "next_atom_beyond_those_A": 3.08, "Voronoi_volume_A3": 15.1, "Bader_charge_e": 1.4, "moment_muB": -0.0}, "top_over_its_two_ends_eV": {"r²SCAN": [0.84, 0.87]}, "top_over_the_lowest_form_eV": {"r²SCAN": 1.67}}], "lowest_route_along_[110]": {"hops_in_a_repeat": 3, "repeat_A": {"[110]": 4.72, "the normal to [110]": 8.26}, "highest_hop": 3, "migration_barrier_eV": {"r²SCAN": 1.67, "PBEsol": 1.52, "RPBE": 1.51}}, "lowest_route_along_the_normal_to_[110]": {"hops_in_a_repeat": 3, "repeat_A": {"[110]": 4.72, "the normal to [110]": 8.26}, "highest_hop": 3, "migration_barrier_eV": {"r²SCAN": 1.67, "PBEsol": 1.52, "RPBE": 1.51}}}], "result": {"in the perfect crystal": {"migration_barrier_eV": {"r²SCAN": 3.84, "PBEsol": 3.84, "RPBE": 3.57}}, "along [110]": {"migration_barrier_eV": {"r²SCAN": 1.67, "PBEsol": 1.52, "RPBE": 1.51}}, "along the normal to [110]": {"migration_barrier_eV": {"r²SCAN": 1.67, "PBEsol": 1.52, "RPBE": 1.51}}, "segregation_energy_eV_negative_if_bound": {"r²SCAN": -2.05, "PBEsol": -1.93, "RPBE": -1.85}, "easiest_top_over_the_lowest_state_in_the_perfect_crystal_eV": {"r²SCAN": -0.39, "PBEsol": -0.41, "RPBE": -0.34}, "easiest_direction_less_the_perfect_crystal_eV": {"r²SCAN": -2.18, "PBEsol": -2.32, "RPBE": -2.06}, "agreement": "The methods agree on the sign. In r²SCAN, PBEsol and RPBE the migration barrier is lower along the interface. They span 0.26 eV, or 11% of the largest.", "with_the_segregation_energy_counted": {"about": "That difference plus the segregation energy is the change in the activation energy of the flux that this defect carries, while it's dilute and in equilibrium with the perfect crystal. A strongly bound one soon fills its sites, and then gains less. Another defect may carry more.", "easiest_direction_less_the_perfect_crystal_eV": {"r²SCAN": -4.23, "PBEsol": -4.26, "RPBE": -3.92}, "agreement": "The methods agree on the sign. In r²SCAN, PBEsol and RPBE that flux has a lower activation energy along the interface. They span 0.34 eV, or 8% of the largest."}, "log10_rates": {"about": "The common logarithm of (kT/h) exp(−E/kT), per second, with that migration barrier as E. The prefactor is assumed, and entropies and correlation are left out, so it may be off by a few powers of ten. It's for a defect that is already there.", "at_100_C": {"easiest direction": {"r²SCAN": -9.7, "PBEsol": -7.6, "RPBE": -7.5, "spread": 2.2}, "perfect crystal": {"r²SCAN": -39.0, "PBEsol": -39.0, "RPBE": -35.3, "spread": 3.7}}, "at_400_C": {"easiest direction": {"r²SCAN": 0.6, "PBEsol": 1.8, "RPBE": 1.8, "spread": 1.2}, "perfect crystal": {"r²SCAN": -15.6, "PBEsol": -15.6, "RPBE": -13.6, "spread": 2.0}}}}, "structures": {"of": "the Ti vacancy, at the interface, relaxed in r²SCAN", "cell_A": [[9.5153, 0.0, 0.0], [4.7153, 8.2648, 0.0], [1.3035, 1.5472, 25.1302]], "interface_at_z_A": 12.57, "symbols": "Si Si Si Si Si Si Si Si N N N N N N N N N Al Al Al Al Al Al Al Al Al Ti Ti Ti Ti Si Si Si Si Si Si Si Si Si Si Si Si Si Si Si Si Si Si Si Si Si Si Si Si Si Si Si Si Si Si Si Si Si Si Si Si Si Si Si Si Si Si Si Si Si Si N N N N N N N N N Al Al Al Al Al Al Al Al Al N N N N N N N N N Al Al Al Al Al Al Al Al Al N N N N N N N N N Al Al Al Al Al Al Al Al Al Ti Ti Ti Ti Ti Ti Ti Ti Ti Ti Ti Ti Ti Ti Ti Ti Ti Ti Ti Ti Ti Ti", "lowest_form_A": [[6.07, 8.25, 24.02], [8.46, 9.47, 23.87], [11.07, 8.27, 23.99], [13.36, 9.54, 24.12], [3.76, 4.09, 23.59], [6.24, 5.48, 23.87], [8.57, 3.92, 23.98], [10.75, 5.46, 23.88], [9.99, 7.76, 20.85], [8.43, 5.04, 20.83], [6.84, 2.28, 20.96], [6.82, 7.77, 20.88], [5.26, 5.02, 20.75], [3.68, 2.25, 20.75], [13.16, 7.75, 20.98], [11.58, 5.03, 20.73], [10.03, 2.28, 20.96], [10.04, 5.92, 21.36], [8.44, 3.24, 21.49], [11.55, 8.68, 21.51], [6.82, 5.91, 21.4], [5.18, 3.23, 21.4], [8.42, 8.72, 21.41], [13.19, 5.83, 21.39], [11.7, 3.24, 21.38], [14.78, 8.69, 21.55], [10.91, 2.66, 24.01], [6.25, 2.65, 23.95], [13.3, 6.86, 24.0], [8.53, 6.82, 24.01], [5.99, 5.93, 0.99], [1.38, 0.46, 0.96], [10.77, 5.93, 1.01], [6.09, 0.44, 1.01], [3.62, 1.8, 0.91], [3.72, 4.58, 0.97], [8.42, 1.79, 1.0], [8.48, 4.59, 0.97], [6.04, 4.59, 3.12], [8.34, 5.94, 3.11], [10.83, 4.55, 3.1], [3.59, 5.89, 3.17], [3.7, 0.47, 3.1], [5.98, 1.81, 3.12], [8.44, 0.48, 3.16], [1.23, 1.82, 3.08], [7.16, 3.89, 5.24], [7.21, 6.67, 5.25], [2.41, 3.88, 5.32], [11.96, 6.64, 5.32], [9.52, 8.02, 5.29], [4.85, 2.52, 5.3], [4.76, 7.99, 5.26], [9.62, 2.51, 5.23], [7.14, 2.55, 7.35], [9.58, 3.85, 7.38], [2.48, 2.53, 7.46], [4.71, 3.86, 7.41], [9.4, 6.6, 7.31], [12.04, 8.07, 7.38], [4.78, 6.69, 7.44], [7.1, 8.03, 7.37], [8.19, 1.8, 9.34], [8.64, 4.68, 9.43], [3.68, 1.88, 9.72], [3.74, 4.56, 9.67], [10.65, 7.42, 9.14], [11.73, 8.78, 11.73], [5.91, 6.11, 9.62], [5.94, 8.57, 9.53], [5.59, 2.53, 11.69], [9.56, 0.85, 11.52], [9.07, 8.63, 11.62], [11.64, 3.72, 11.69], [12.78, 5.78, 11.7], [7.4, 5.57, 11.48], [10.06, 5.96, 13.49], [8.48, 3.16, 13.56], [11.69, 8.62, 13.57], [6.89, 5.91, 13.3], [5.34, 3.07, 13.43], [8.5, 8.68, 13.38], [3.75, 5.9, 13.46], [2.16, 3.21, 13.45], [5.29, 8.7, 13.3], [10.08, 7.73, 14.05], [8.5, 5.0, 13.94], [6.97, 2.21, 14.07], [6.88, 7.75, 13.85], [5.34, 4.96, 13.92], [3.72, 2.24, 14.0], [13.29, 7.74, 14.02], [11.61, 5.05, 14.04], [10.07, 2.26, 13.97], [10.04, 7.78, 15.94], [8.46, 5.01, 15.89], [6.9, 2.23, 15.95], [6.86, 7.76, 15.8], [5.31, 4.98, 15.84], [3.72, 2.24, 15.89], [13.25, 7.76, 15.91], [11.64, 5.01, 15.93], [10.08, 2.23, 15.89], [10.03, 5.93, 16.46], [8.49, 3.17, 16.46], [11.64, 8.67, 16.51], [6.88, 5.93, 16.43], [5.32, 3.16, 16.46], [8.43, 8.67, 16.45], [3.73, 5.92, 16.46], [2.12, 3.16, 16.46], [5.3, 8.68, 16.49], [10.02, 5.94, 18.35], [8.47, 3.17, 18.4], [11.62, 8.68, 18.42], [6.86, 5.95, 18.33], [5.3, 3.17, 18.36], [8.42, 8.67, 18.35], [13.22, 5.95, 18.35], [11.62, 3.17, 18.35], [14.78, 8.69, 18.41], [10.01, 7.76, 18.94], [8.44, 5.02, 18.92], [6.88, 2.26, 18.99], [6.85, 7.76, 18.97], [5.28, 5.01, 18.89], [3.7, 2.25, 18.89], [13.2, 7.76, 19.01], [11.61, 5.02, 18.86], [10.05, 2.26, 19.0], [13.18, 7.31, 1.1], [8.4, 7.32, 0.95], [10.82, 3.19, 0.85], [6.06, 3.19, 0.96], [5.99, 7.33, 3.12], [10.76, 7.32, 3.16], [3.64, 3.18, 3.13], [8.39, 3.21, 3.12], [4.82, 5.26, 5.28], [9.58, 5.25, 5.23], [2.45, 1.15, 5.24], [7.2, 1.14, 5.26], [7.11, 5.29, 7.41], [11.89, 5.29, 7.53], [4.81, 1.12, 7.48], [9.59, 1.13, 7.38], [6.14, 3.53, 9.5], [10.63, 2.94, 9.63], [8.23, 7.34, 9.55], [13.06, 7.36, 9.75], [8.24, 3.1, 11.47], [10.12, 6.03, 11.3]], "top_of_the_easiest_route_A": [[6.07, 8.25, 24.02], [8.46, 9.47, 23.87], [11.07, 8.27, 23.99], [13.36, 9.54, 24.12], [3.76, 4.09, 23.59], [6.24, 5.48, 23.87], [8.57, 3.92, 23.98], [10.75, 5.46, 23.88], [9.99, 7.76, 20.85], [8.43, 5.04, 20.83], [6.84, 2.28, 20.96], [6.82, 7.77, 20.88], [5.26, 5.02, 20.75], [3.68, 2.25, 20.75], [13.16, 7.75, 20.98], [11.58, 5.03, 20.73], [10.03, 2.28, 20.96], [10.04, 5.92, 21.36], [8.44, 3.24, 21.49], [11.55, 8.68, 21.51], [6.82, 5.91, 21.4], [5.18, 3.23, 21.4], [8.42, 8.72, 21.41], [13.19, 5.83, 21.39], [11.7, 3.24, 21.38], [14.78, 8.69, 21.55], [10.91, 2.66, 24.01], [6.25, 2.65, 23.95], [13.3, 6.86, 24.0], [8.53, 6.82, 24.01], [6.0, 5.91, 0.99], [1.39, 0.43, 0.96], [10.78, 5.9, 1.0], [6.1, 0.42, 1.01], [3.64, 1.77, 0.91], [3.73, 4.56, 0.96], [8.43, 1.76, 1.01], [8.48, 4.56, 0.96], [6.1, 4.55, 3.12], [8.4, 5.91, 3.11], [10.87, 4.52, 3.09], [3.65, 5.86, 3.18], [3.76, 0.44, 3.1], [6.04, 1.77, 3.13], [8.5, 0.44, 3.17], [1.29, 1.78, 3.08], [7.23, 3.83, 5.25], [7.28, 6.6, 5.24], [2.47, 3.83, 5.27], [12.04, 6.59, 5.31], [9.57, 7.95, 5.26], [4.91, 2.48, 5.28], [4.82, 7.94, 5.27], [9.68, 2.46, 5.24], [7.29, 2.48, 7.35], [9.63, 3.81, 7.35], [2.57, 2.49, 7.38], [4.85, 3.78, 7.44], [9.66, 6.59, 7.4], [11.98, 7.96, 7.44], [4.87, 6.62, 7.44], [7.22, 7.91, 7.38], [8.33, 1.74, 9.45], [8.59, 4.6, 9.41], [3.48, 1.63, 9.54], [3.76, 4.16, 9.85], [10.75, 5.91, 9.58], [10.85, 8.71, 9.57], [6.02, 6.01, 9.57], [6.1, 8.52, 9.56], [5.27, 2.67, 11.67], [9.61, 0.82, 11.45], [8.89, 8.8, 11.7], [11.44, 3.89, 11.7], [12.91, 5.79, 11.64], [7.35, 5.56, 11.47], [10.04, 6.09, 13.57], [8.42, 3.19, 13.51], [11.53, 8.62, 13.48], [6.86, 5.95, 13.29], [5.26, 3.15, 13.43], [8.33, 8.77, 13.47], [3.74, 5.94, 13.44], [2.07, 3.31, 13.44], [5.2, 8.75, 13.29], [9.93, 7.84, 14.15], [8.49, 5.06, 13.93], [6.88, 2.19, 14.0], [6.77, 7.79, 13.88], [5.32, 5.01, 13.95], [3.62, 2.33, 14.01], [13.17, 7.81, 13.96], [11.57, 5.14, 14.06], [10.01, 2.3, 13.97], [9.97, 7.84, 16.01], [8.42, 5.04, 15.88], [6.85, 2.26, 15.91], [6.79, 7.79, 15.82], [5.28, 5.02, 15.86], [3.66, 2.3, 15.9], [13.18, 7.8, 15.88], [11.61, 5.06, 15.94], [10.03, 2.27, 15.88], [9.99, 5.97, 16.45], [8.43, 3.2, 16.45], [11.59, 8.71, 16.5], [6.85, 5.96, 16.44], [5.28, 3.19, 16.45], [8.36, 8.72, 16.48], [3.69, 5.97, 16.45], [2.07, 3.21, 16.47], [5.23, 8.71, 16.48], [10.0, 5.96, 18.35], [8.44, 3.19, 18.39], [11.6, 8.71, 18.42], [6.84, 5.96, 18.34], [5.28, 3.18, 18.35], [8.38, 8.7, 18.37], [13.2, 5.97, 18.35], [11.59, 3.19, 18.36], [14.75, 8.71, 18.41], [9.98, 7.79, 18.93], [8.43, 5.04, 18.92], [6.86, 2.28, 18.99], [6.82, 7.78, 18.97], [5.26, 5.03, 18.89], [3.67, 2.27, 18.89], [13.18, 7.78, 19.01], [11.59, 5.04, 18.86], [10.02, 2.28, 19.0], [13.19, 7.29, 1.1], [8.41, 7.3, 0.95], [10.83, 3.16, 0.85], [6.06, 3.17, 0.96], [6.05, 7.3, 3.12], [10.83, 7.28, 3.16], [3.7, 3.15, 3.11], [8.45, 3.17, 3.12], [4.88, 5.2, 5.29], [9.64, 5.21, 5.24], [2.51, 1.08, 5.24], [7.26, 1.07, 5.27], [7.23, 5.23, 7.38], [12.05, 5.18, 7.5], [4.88, 1.07, 7.42], [9.67, 1.07, 7.4], [6.24, 3.29, 9.54], [10.74, 3.01, 9.53], [8.47, 7.28, 9.62], [13.18, 7.3, 9.63], [8.44, 3.21, 11.46], [10.96, 7.37, 11.76]]}, "run_times": ["search for forms and paths on the learned potential PET-MAD (152 atoms): 7,422 s on 16 vCPUs (AMD EPYC).", "r²SCAN relaxations of forms, paths and saddles in the DFT code, 21 runs (95 to 152 atoms): 236 to 2,057 s each on 8 vCPUs (AMD EPYC, Intel Xeon).", "search for forms and paths on the learned potential PET-MAD, 10 runs (95 to 152 atoms): 3 to 1,506 s each on 8 vCPUs (AMD EPYC, Intel Xeon).", "r²SCAN single point, with a search for lower electronic states, in the DFT code, 16 runs (152 to 153 atoms): 43 to 77 s each on one H100.", "PBEsol stresses of the perfect crystal, for its lattice, in the DFT code (6 atoms): 76 s on 16 vCPUs (AMD EPYC).", "PBEsol single point, with a search for lower electronic states, in the DFT code, 4 runs (152 to 153 atoms): 24 to 30 s each on one H100.", "RPBE stresses of the perfect crystal, for its lattice, in the DFT code (6 atoms): 59 s on 16 vCPUs (AMD EPYC).", "RPBE single point, with a search for lower electronic states, in the DFT code, 4 runs (152 to 153 atoms): 21 to 27 s each on one H100.", "r²SCAN single point, with a search for lower electronic states, in the DFT code, 8 runs (95 to 96 atoms): 430 to 551 s each on 8 vCPUs (AMD EPYC).", "PBEsol single point, with a search for lower electronic states, in the DFT code, 3 runs (95 to 96 atoms): 212 to 241 s each on 8 vCPUs (AMD EPYC).", "RPBE single point, with a search for lower electronic states, in the DFT code, 3 runs (95 to 96 atoms): 198 to 232 s each on 8 vCPUs (AMD EPYC)."]}